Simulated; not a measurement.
{"material": "C2/c PrNbO₄(010) on Fm-3m Mg₂Si(111)", "family": "junctions of semiconductors and insulators", "design": {"substrate": "Mg2Si", "film": "PrNbO4", "fit": 1}, "method": "One abrupt interface between two stoichiometric slabs in vacuum, at 0 K, with the film strained to the substrate. Indices are on the axes of each space group's standard setting. Each crystal was relaxed beforehand in r²SCAN+rVV10 in VASP. The learned potential PET-MAD ranked its faces and endings, and with D3 chose the arrangement, and but for magnetic metals and some other magnets set the film's thinning and inner displacements and each slab's far face, which DFT holds as they are. r²SCAN+rVV10 in our DFT code (PAW, 480 eV, dipole correction) relaxed up to 6 Å on each side of the interface, and the same atoms of each slab alone, for up to three pairs of endings. The values are those of the pair with the highest work of separation less the cost of its two cuts, which is the potential's less what the bare slabs gain in DFT. Band edges are those of the unstrained bulk crystals in HSE06, plus any spin–orbit shift from r²SCAN in VASP, lined up by the atoms' potentials in each slab's middle, and followed to the interface along any field there.", "check_against_measurements": {"summary": "The valence offsets were compared with published measurements on 103 pairs, whatever face was measured, and the conduction offsets on 40, many of them derived from measured gaps. They were 0.91 and 0.93 eV off (root mean square). Half of the valence offsets were within 0.38 eV, but 19 missed by over 1 eV, and the worst by 3.9 eV. Sorted afterwards, those with a face that is said to be made neutral by a partly filled plane, or with a warning of a field, did no better than predicting no change, and those with a gap of over 6 eV were about 1.2 eV off. The work and the dipole are unchecked. About a fifth of the library was added after this comparison: most of its magnets, ordered alloys and semimetals, every crystal of over 24 atoms, and those with Pr, Nd or a noble gas.", "properties": {"valence offset": {"bar": "missed, with a mean error in a change of 0.92 eV, against a bar of 0.35 and 1.76 for predicting no change", "least_change_taken_as_resolved": "0.95 eV"}, "conduction offset": {"bar": "missed, with a mean error in a change of 0.70 eV, against a bar of 0.35 and 1.42 for predicting no change", "least_change_taken_as_resolved": "0.95 eV"}}}, "known_limit": "Our DFT code often warns that a k-mesh, which is shifted off Γ, lacks the crystal's symmetry. For 107 bulk crystals with that warning, the HSE06 gaps were within 0.1 eV of VASP's. Its effect on the slabs is untested.", "warnings": ["The 4f electrons of Pr are held in the core, as for a trivalent atom, by pslibrary's PAW files with an added f projector that was set by agreement with VASP.", "In real PrNbO₄, 4f levels can lie inside this gap, which may then be narrower by over 1 eV, with a higher valence edge, and neither code has them.", "Nothing tests how far the two crystals would react in time, or whether this interface could be grown. Other faces, endings or oxygen contents can give very different values."], "caution": "Some of these results are doubtful; see the notes after them.", "substrate": {"formula": "Mg2Si", "space_group": "Fm-3m", "lattice_lengths_A": [6.322, 6.322, 6.322], "face": "(111)", "cells_in_the_ending": 1, "outer_planes_before_relaxing": "Mg, Si at 0.9 Å, Mg at 1.8 Å", "on_the_relaxed_bare_face": "each element's outermost atom lies at a depth of 0.0 Å for Mg and 0.7 Å for Si", "hse06_gap_eV": 0.54, "r2scan_rvv10_gap_without_spin_orbit_coupling_eV": 0.4, "spin_orbit_coupling_included": false, "bare_ionisation_energy_eV": 3.44, "bare_electron_affinity_eV": 2.9}, "film": {"formula": "PrNbO4", "space_group": "C2/c", "lattice_lengths_A": [7.299, 11.378, 5.19], "face": "(010)", "cells_in_the_ending": 1, "outer_planes_before_relaxing": "O₂, PrNb at 1.0 Å, O₂ at 2.0 Å, O₂ at 2.7 Å", "on_the_relaxed_bare_face": "each element's outermost atom lies at a depth of 0.0 Å for O, 0.9 Å for Pr and 1.1 Å for Nb", "note": "The lattice lengths are the unstrained crystal's, and the bare levels the strained film's.", "hse06_gap_eV": 5.24, "r2scan_rvv10_gap_without_spin_orbit_coupling_eV": 4.17, "spin_orbit_coupling_included": true, "bare_ionisation_energy_eV": 7.99, "bare_electron_affinity_eV": 2.75}, "fit": "3 cells of PrNbO₄(010) on 5 of Mg₂Si(111), with [102] along [1-21], in 86.5 Å² and 249 atoms; the film is strained by +4.0% and −2.4% in the plane and −0.4% along its normal", "values": {"valence_offset_eV": -4.74, "conduction_offset_eV": -0.04, "work_of_separation_J_per_m2": 0.8, "shortest_distance_across_A": 2.01, "interface_dipole_eV": -0.18, "alignment": "between types I and II, as the two conduction edges are nearly level"}, "standard_errors": {"valence_offset_eV": 0.2, "conduction_offset_eV": 0.2, "interface_dipole_eV": 0.2}, "definitions": {"valence_offset_eV": "The film's valence edge less the substrate's.", "conduction_offset_eV": "The film's conduction edge less the substrate's.", "work_of_separation_J_per_m2": "The energy to part the interface into two relaxed slabs, with the film still strained.", "shortest_distance_across_A": "The shortest distance between an atom of the substrate and one of the film.", "interface_dipole_eV": "How far joining raises the film's levels against the substrate's, from where a common vacuum level puts them.", "standard_errors": "Rough allowances for tied endings, a field in a slab, charge in r²SCAN's bands or a semimetal's gap on the k-mesh. They aren't statistical, and leave out the method's own error."}, "search": ["the learned potential PET-MAD, with D3's dispersion, relaxed 32 placings, and has a work of separation of 0.95 J/m² for this one", "Mg₂Si ends, before relaxing and in one cell of its face, in Mg, Si at 0.9 Å, Mg at 1.8 Å", "PrNbO₄ ends, before relaxing and in one cell of its face, in O₂, PrNb at 1.0 Å, O₂ at 2.0 Å, O₂ at 2.7 Å", "the potential has no spin, and was given La in place of Pr"], "other_endings": [], "bonding": "shortest distance across 2.01 Å (O–Mg, the film's atom first); contacts within 1.17 times their covalent radii and 0.7 Å of both atoms' shortest: O–Mg 6.9 per nm² at 2.01–2.21 Å, Pr–Si 1.2 per nm² at 3.48 Å", "structure": {"cell_A": [[0.0, 7.743, 0.0], [-11.175, -3.871, 0.0], [0.0, 0.0, 60.48]], "symbols": "Mg Si Mg Mg Si Mg Mg Si Mg Mg Si Mg Mg Si Mg Mg Si Mg Mg Si Mg Mg Si Mg Mg Si Mg Mg Si Mg Mg Si Mg Mg Si Mg Mg Si Mg Mg Si Mg Mg Si Mg Mg Si Mg Mg Si Mg Mg Si Mg Mg Si Mg Mg Si Mg Mg Si Mg Mg Si Mg Mg Si Mg Mg Si Mg Mg Si Mg Mg Si Mg Mg Si Mg Mg Si Mg Mg Si Mg Mg Si Mg Mg Si Mg Mg Si Mg Mg Si Mg Mg Si Mg Mg Si Mg O O Pr Nb O O O O Nb Pr O O O O Pr Nb O O O O Nb Pr O O O O Pr Nb O O O O Nb Pr O O O O Pr Nb O O O O Nb Pr O O O O Pr Nb O O O O Nb Pr O O O O Pr Nb O O O O Nb Pr O O O O Pr Nb O O O O Nb Pr O O O O Pr Nb O O O O Nb Pr O O O O Pr Nb O O O O Nb Pr O O O O Pr Nb O O O O Nb Pr O O O O Pr Nb O O O O Nb Pr O O O O Pr Nb O O O O Nb Pr O O", "substrate_atoms": 105, "positions_from_the_learned_potential_A": [[-8.94, 2.58, 6.63], [-8.94, 0.0, 7.31], [-6.7, 1.29, 8.3], [-8.94, 0.0, 10.08], [-6.7, 1.29, 11.01], [-8.94, 2.58, 11.91], [-6.71, 1.29, 13.73], [-8.94, 2.58, 14.64], [-8.94, 0.0, 15.56], [-8.94, 2.58, 17.38], [-8.94, 0.0, 18.29], [-6.71, 1.29, 19.21], [-8.94, 0.0, 21.03], [-6.71, 1.29, 21.94], [-8.94, 2.58, 22.86], [-6.71, 1.29, 24.68], [-8.94, 2.6, 25.65], [-8.94, 0.05, 26.62], [-8.93, 2.68, 28.55], [-8.94, 0.06, 29.43], [-6.57, 1.29, 30.11], [-4.47, 2.58, 6.63], [-4.47, 0.0, 7.31], [-2.23, 1.29, 8.3], [-4.47, 0.0, 10.08], [-2.23, 1.29, 11.01], [-4.47, 2.58, 11.91], [-2.24, 1.29, 13.73], [-4.47, 2.58, 14.64], [-4.47, 0.0, 15.56], [-4.47, 2.58, 17.38], [-4.47, 0.0, 18.29], [-2.24, 1.29, 19.21], [-4.47, 0.0, 21.03], [-2.24, 1.29, 21.94], [-4.47, 2.58, 22.86], [-2.24, 1.29, 24.68], [-4.48, 2.58, 25.51], [-4.5, -0.02, 26.41], [-4.51, 2.62, 28.19], [-4.53, -0.06, 29.0], [-2.64, 1.34, 30.01], [-6.71, -1.29, 6.63], [-6.71, 3.87, 7.31], [-4.47, 5.16, 8.3], [-6.7, 3.87, 10.08], [-4.47, 5.16, 11.01], [-6.71, -1.29, 11.91], [-4.47, 5.16, 13.73], [-6.71, -1.29, 14.64], [-6.71, 3.87, 15.56], [-6.71, -1.29, 17.38], [-6.71, 3.87, 18.29], [-4.47, 5.16, 19.21], [-6.71, 3.87, 21.03], [-4.47, 5.16, 21.94], [-6.71, -1.29, 22.86], [-4.47, 5.16, 24.68], [-6.74, -1.3, 25.57], [-6.71, 3.88, 26.59], [-6.75, -1.32, 28.38], [-6.57, 3.91, 29.38], [-4.1, 5.24, 29.99], [-11.18, -1.29, 6.63], [-11.18, -3.87, 7.31], [-8.94, -2.58, 8.3], [-11.17, -3.87, 10.08], [-8.94, -2.58, 11.01], [-0.0, 2.58, 11.91], [-8.94, -2.58, 13.73], [0.0, 2.58, 14.64], [0.0, 0.0, 15.56], [0.0, 2.58, 17.38], [0.0, 0.0, 18.29], [-8.94, -2.58, 19.21], [0.0, 0.0, 21.03], [-8.94, -2.58, 21.94], [0.0, 2.58, 22.86], [-8.94, -2.58, 24.68], [-11.14, -1.3, 25.58], [-11.17, -3.86, 26.6], [-11.14, -1.33, 28.39], [-0.13, 0.04, 29.44], [-8.95, -2.49, 30.43], [-2.23, 6.45, 6.63], [-2.23, 3.87, 7.31], [-11.17, 1.29, 8.3], [-2.23, 3.87, 10.08], [-11.17, 1.29, 11.01], [-2.24, 6.45, 11.91], [-0.0, 5.16, 13.73], [-2.24, 6.45, 14.64], [-2.24, 3.87, 15.56], [-2.24, 6.45, 17.38], [-2.24, 3.87, 18.29], [-0.0, 5.16, 19.21], [-2.24, 3.87, 21.03], [0.0, 5.16, 21.94], [-2.24, 6.45, 22.86], [0.0, 5.16, 24.68], [-2.22, 6.45, 25.52], [-2.21, 3.85, 26.43], [-2.21, 6.49, 28.2], [-2.2, 3.81, 29.03], [-0.14, 5.14, 30.08], [-4.75, 2.95, 53.85], [-5.52, -1.1, 53.85], [-7.0, 2.85, 52.97], [-7.0, -1.02, 52.78], [-3.43, 1.13, 51.94], [-6.84, 0.7, 51.93], [-8.63, 2.59, 51.12], [-5.36, 3.11, 51.12], [-8.85, 0.92, 50.26], [-5.12, 0.92, 50.07], [-7.39, 0.56, 49.16], [-6.58, 5.14, 49.17], [-8.42, 3.16, 48.16], [-5.55, 2.54, 48.16], [-3.26, 2.85, 47.24], [-6.99, 2.85, 47.04], [-7.18, 1.17, 46.16], [-6.79, 4.53, 46.16], [-4.93, 2.59, 45.42], [-5.32, -0.77, 45.42], [-5.12, 0.91, 44.54], [-8.85, 0.91, 44.34], [-3.69, 0.61, 43.42], [-6.55, 1.22, 43.42], [-4.7, 3.16, 42.49], [-5.55, -1.33, 42.49], [-6.99, 2.85, 41.57], [-6.99, -1.02, 41.37], [-3.46, 1.17, 40.49], [-6.79, 0.66, 40.49], [-8.66, 2.59, 39.76], [-5.32, 3.1, 39.76], [-8.85, 0.91, 38.87], [-5.12, 0.91, 38.67], [-7.41, 0.61, 37.75], [-6.55, 5.09, 37.75], [-8.49, 3.21, 36.7], [-5.53, 2.5, 36.75], [-3.26, 2.87, 35.87], [-7.0, 2.83, 35.69], [-7.4, 1.23, 34.83], [-7.04, 4.53, 34.72], [-5.09, 2.64, 34.06], [-5.29, -0.75, 33.84], [-4.93, 0.98, 33.11], [-9.0, 0.88, 32.9], [-3.46, 1.16, 31.96], [-6.48, 1.18, 32.11], [-1.02, 6.82, 53.85], [-1.8, 2.77, 53.85], [-3.27, -1.02, 52.97], [-3.27, 2.85, 52.78], [-10.88, 1.13, 51.94], [-3.11, 4.57, 51.93], [-4.9, -1.28, 51.12], [-1.63, 6.98, 51.12], [-5.12, 4.79, 50.26], [-1.4, 4.79, 50.07], [-3.67, 4.43, 49.16], [-2.85, 1.26, 49.17], [-4.7, -0.71, 48.16], [-1.83, 6.41, 48.16], [-10.71, 2.85, 47.24], [-3.26, -1.02, 47.04], [-3.46, 5.04, 46.16], [-3.07, 0.66, 46.16], [-1.21, 6.47, 45.42], [-1.59, 3.1, 45.42], [-1.4, 4.78, 44.54], [-5.12, 4.78, 44.34], [-11.14, 0.61, 43.42], [-2.83, 5.09, 43.42], [-0.97, 7.03, 42.49], [-1.83, 2.54, 42.49], [-3.26, -1.02, 41.57], [-3.26, 2.85, 41.37], [-10.91, 1.17, 40.49], [-3.07, 4.53, 40.49], [-4.93, -1.28, 39.76], [-1.59, 6.98, 39.76], [-5.12, 4.78, 38.87], [-1.4, 4.78, 38.67], [-3.69, 4.48, 37.75], [-2.83, 1.22, 37.75], [-4.7, -0.64, 36.64], [-1.87, 6.38, 36.68], [-10.76, 2.83, 35.88], [-3.26, -1.01, 35.53], [-3.55, 5.03, 34.69], [-3.17, 0.73, 34.65], [-1.47, 6.54, 34.01], [-1.79, 3.14, 33.77], [-1.79, 4.88, 33.07], [-5.44, 4.74, 32.92], [-0.23, 4.93, 32.07], [-3.27, 5.15, 31.95], [-8.47, -0.92, 53.85], [-9.25, 2.77, 53.85], [-10.72, -1.02, 52.97], [-10.72, 2.85, 52.78], [-7.15, 5.0, 51.94], [-10.56, -3.17, 51.93], [-1.18, 2.59, 51.12], [-9.08, -0.76, 51.12], [-1.4, 0.92, 50.26], [-8.85, -2.95, 50.07], [-11.12, -3.31, 49.16], [-10.3, 1.26, 49.17], [-0.97, 3.16, 48.16], [-9.28, -1.33, 48.16], [-6.99, -1.02, 47.24], [-10.71, -1.02, 47.04], [-10.91, -2.7, 46.16], [-10.52, 0.66, 46.16], [-8.66, -1.28, 45.42], [-9.04, 3.1, 45.42], [-8.85, -2.96, 44.54], [-1.4, 0.91, 44.34], [-7.41, 4.48, 43.42], [-10.28, -2.65, 43.42], [-8.42, -0.71, 42.49], [-9.28, 2.54, 42.49], [-10.71, -1.02, 41.57], [-10.71, 2.85, 41.37], [-7.18, 5.04, 40.49], [-10.52, -3.21, 40.49], [-1.21, 2.59, 39.76], [-9.04, -0.77, 39.76], [-1.4, 0.91, 38.87], [-8.85, -2.96, 38.67], [-11.14, -3.27, 37.75], [-10.28, 1.22, 37.75], [-1.0, 3.22, 36.69], [-9.22, -1.31, 36.88], [-6.97, -0.96, 35.92], [-10.62, -0.95, 35.73], [-10.88, -2.64, 34.82], [-10.57, 0.69, 34.79], [-8.76, -1.1, 34.27], [-9.34, 3.08, 33.77], [-8.97, -2.82, 33.42], [-1.25, 0.95, 32.93], [-7.66, 5.05, 32.12], [-10.23, -2.27, 32.19]], "relaxed_positions_A": [[-8.94, 2.58, 6.63], [-8.94, 0.0, 7.31], [-6.7, 1.29, 8.3], [-8.94, 0.0, 10.08], [-6.7, 1.29, 11.01], [-8.94, 2.58, 11.91], [-6.71, 1.29, 13.73], [-8.94, 2.58, 14.64], [-8.94, 0.0, 15.56], [-8.94, 2.58, 17.38], [-8.94, 0.0, 18.29], [-6.71, 1.29, 19.21], [-8.94, 0.0, 21.03], [-6.71, 1.29, 21.94], [-8.94, 2.58, 22.86], [-6.71, 1.29, 24.68], [-8.94, 2.6, 25.7], [-8.94, 0.04, 26.61], [-8.94, 2.66, 28.55], [-8.93, 0.04, 29.49], [-6.58, 1.27, 30.08], [-4.47, 2.58, 6.63], [-4.47, 0.0, 7.31], [-2.23, 1.29, 8.3], [-4.47, 0.0, 10.08], [-2.23, 1.29, 11.01], [-4.47, 2.58, 11.91], [-2.24, 1.29, 13.73], [-4.47, 2.58, 14.64], [-4.47, 0.0, 15.56], [-4.47, 2.58, 17.38], [-4.47, 0.0, 18.29], [-2.24, 1.29, 19.21], [-4.47, 0.0, 21.03], [-2.24, 1.29, 21.94], [-4.47, 2.58, 22.86], [-2.24, 1.29, 24.68], [-4.48, 2.57, 25.53], [-4.5, -0.04, 26.42], [-4.49, 2.57, 28.2], [-4.54, -0.11, 29.06], [-2.6, 1.27, 29.98], [-6.71, -1.29, 6.63], [-6.71, 3.87, 7.31], [-4.47, 5.16, 8.3], [-6.7, 3.87, 10.08], [-4.47, 5.16, 11.01], [-6.71, -1.29, 11.91], [-4.47, 5.16, 13.73], [-6.71, -1.29, 14.64], [-6.71, 3.87, 15.56], [-6.71, -1.29, 17.38], [-6.71, 3.87, 18.29], [-4.47, 5.16, 19.21], [-6.71, 3.87, 21.03], [-4.47, 5.16, 21.94], [-6.71, -1.29, 22.86], [-4.47, 5.16, 24.68], [-6.75, -1.3, 25.59], [-6.68, 3.88, 26.56], [-6.75, -1.35, 28.38], [-6.56, 3.89, 29.41], [-4.12, 5.17, 29.96], [-11.18, -1.29, 6.63], [-11.18, -3.87, 7.31], [-8.94, -2.58, 8.3], [-11.17, -3.87, 10.08], [-8.94, -2.58, 11.01], [0.0, 2.58, 11.91], [-8.94, -2.58, 13.73], [0.0, 2.58, 14.64], [0.0, 0.0, 15.56], [0.0, 2.58, 17.38], [0.0, 0.0, 18.29], [-8.94, -2.58, 19.21], [0.0, 0.0, 21.03], [-8.94, -2.58, 21.94], [0.0, 2.58, 22.86], [-8.94, -2.58, 24.68], [-11.13, -1.3, 25.61], [-11.19, -3.87, 26.57], [-11.14, -1.36, 28.39], [-0.14, 0.01, 29.47], [-8.95, -2.51, 30.41], [-2.23, 6.45, 6.63], [-2.23, 3.87, 7.31], [-11.17, 1.29, 8.3], [-2.23, 3.87, 10.08], [-11.17, 1.29, 11.01], [-2.24, 6.45, 11.91], [0.0, 5.16, 13.73], [-2.24, 6.45, 14.64], [-2.24, 3.87, 15.56], [-2.24, 6.45, 17.38], [-2.24, 3.87, 18.29], [0.0, 5.16, 19.21], [-2.24, 3.87, 21.03], [0.0, 5.16, 21.94], [-2.24, 6.45, 22.86], [0.0, 5.16, 24.68], [-2.22, 6.44, 25.54], [-2.21, 3.82, 26.43], [-2.21, 6.45, 28.22], [-2.18, 3.75, 29.08], [-0.13, 5.11, 30.07], [-4.77, 3.04, 53.77], [-5.54, -1.02, 53.77], [-7.02, 2.94, 52.89], [-7.02, -0.93, 52.7], [-3.45, 1.22, 51.86], [-6.86, 0.79, 51.85], [-8.65, 2.68, 51.04], [-5.38, 3.2, 51.04], [-8.87, 1.0, 50.18], [-5.14, 1.01, 49.99], [-7.41, 0.65, 49.08], [-6.6, 5.22, 49.08], [-8.44, 3.25, 48.08], [-5.57, 2.63, 48.08], [-3.28, 2.94, 47.16], [-7.01, 2.94, 46.96], [-7.21, 1.26, 46.08], [-6.81, 4.62, 46.08], [-4.95, 2.68, 45.34], [-5.34, -0.68, 45.34], [-5.14, 1.0, 44.46], [-8.87, 1.0, 44.26], [-3.71, 0.69, 43.34], [-6.58, 1.31, 43.34], [-4.72, 3.25, 42.41], [-5.57, -1.24, 42.41], [-7.01, 2.94, 41.49], [-7.01, -0.93, 41.29], [-3.48, 1.26, 40.41], [-6.81, 0.75, 40.41], [-8.68, 2.68, 39.67], [-5.34, 3.19, 39.67], [-8.87, 1.0, 38.79], [-5.14, 1.0, 38.59], [-7.43, 0.69, 37.67], [-6.58, 5.18, 37.67], [-8.52, 3.28, 36.71], [-5.54, 2.6, 36.74], [-3.29, 2.96, 35.8], [-7.02, 2.92, 35.67], [-7.35, 1.32, 34.79], [-7.02, 4.62, 34.74], [-5.07, 2.75, 34.01], [-5.32, -0.68, 33.91], [-4.98, 1.05, 33.12], [-8.98, 0.97, 32.85], [-3.52, 1.15, 31.99], [-6.51, 1.19, 32.09], [-1.04, 6.91, 53.77], [-1.82, 2.86, 53.77], [-3.29, -0.93, 52.89], [-3.29, 2.94, 52.7], [-10.9, 1.22, 51.86], [-3.13, 4.66, 51.85], [-4.92, -1.19, 51.04], [-1.65, 7.07, 51.04], [-5.14, 4.88, 50.18], [-1.42, 4.88, 49.99], [-3.69, 4.52, 49.08], [-2.88, 1.35, 49.08], [-4.72, -0.62, 48.08], [-1.85, 6.5, 48.08], [-10.73, 2.94, 47.16], [-3.28, -0.93, 46.96], [-3.48, 5.13, 46.08], [-3.09, 0.75, 46.08], [-1.23, 6.55, 45.34], [-1.61, 3.19, 45.34], [-1.42, 4.87, 44.46], [-5.14, 4.87, 44.26], [-11.16, 0.69, 43.34], [-2.85, 5.18, 43.34], [-0.99, 7.12, 42.41], [-1.85, 2.63, 42.41], [-3.28, -0.93, 41.49], [-3.28, 2.94, 41.29], [-10.93, 1.26, 40.41], [-3.09, 4.62, 40.41], [-4.95, -1.19, 39.67], [-1.61, 7.06, 39.67], [-5.14, 4.87, 38.79], [-1.42, 4.87, 38.59], [-3.71, 4.56, 37.67], [-2.85, 1.31, 37.67], [-4.73, -0.57, 36.68], [-1.85, 6.48, 36.7], [-10.78, 2.91, 35.8], [-3.28, -0.92, 35.57], [-3.53, 5.14, 34.71], [-3.18, 0.8, 34.7], [-1.44, 6.64, 34.0], [-1.77, 3.21, 33.84], [-1.76, 4.96, 33.09], [-5.42, 4.86, 32.9], [-0.21, 4.96, 32.08], [-3.22, 5.16, 31.97], [-8.49, -0.83, 53.77], [-9.27, 2.86, 53.77], [-10.74, -0.93, 52.89], [-10.74, 2.94, 52.7], [-7.17, 5.09, 51.86], [-10.58, -3.08, 51.85], [-1.2, 2.68, 51.04], [-9.1, -0.67, 51.04], [-1.42, 1.0, 50.18], [-8.87, -2.87, 49.99], [-11.14, -3.22, 49.08], [-10.33, 1.35, 49.08], [-0.99, 3.25, 48.08], [-9.3, -1.24, 48.08], [-7.01, -0.93, 47.16], [-10.73, -0.93, 46.96], [-10.93, -2.61, 46.08], [-10.54, 0.75, 46.08], [-8.68, -1.19, 45.34], [-9.06, 3.19, 45.34], [-8.87, -2.87, 44.46], [-1.42, 1.0, 44.26], [-7.43, 4.56, 43.34], [-10.3, -2.56, 43.34], [-8.44, -0.62, 42.41], [-9.3, 2.63, 42.41], [-10.73, -0.93, 41.49], [-10.73, 2.94, 41.29], [-7.21, 5.13, 40.41], [-10.54, -3.12, 40.41], [-1.23, 2.68, 39.67], [-9.06, -0.68, 39.67], [-1.42, 1.0, 38.79], [-8.87, -2.87, 38.59], [-11.16, -3.18, 37.67], [-10.3, 1.31, 37.67], [-1.04, 3.3, 36.7], [-9.23, -1.22, 36.83], [-6.99, -0.88, 35.83], [-10.66, -0.87, 35.71], [-10.89, -2.56, 34.8], [-10.59, 0.76, 34.77], [-8.77, -1.01, 34.2], [-9.27, 3.14, 33.84], [-8.97, -2.76, 33.39], [-1.3, 1.05, 32.91], [-7.65, 5.08, 32.12], [-10.25, -2.33, 32.15]], "largest_force_eV_per_A": 0.026}, "notes_on_the_results": {"warnings": ["In r²SCAN's narrower gaps the two crystals' bands overlap, so charge that passes between them may make the offsets too small."]}, "run_times": ["structure search with the learned potential PET-MAD and D3 (249 atoms): 558 s on 16 vCPUs (AMD EPYC).", "r²SCAN+rVV10 potentials and edges of a bulk crystal in our DFT code, 2 runs (3 to 12 atoms): 5 to 7 s each on 16 vCPUs (AMD EPYC).", "HSE06 band edges of a bulk crystal in our DFT code (3 atoms): 7 s on 16 vCPUs (AMD EPYC).", "HSE06 band edges of a bulk crystal in our DFT code (12 atoms): 40 s on 16 vCPUs (AMD EPYC).", "r²SCAN+rVV10 relaxation of a slab in our DFT code, 3 runs (105 to 249 atoms): 64 to 820 s each on 16 vCPUs (AMD EPYC).", "r²SCAN+rVV10 single point of a slab in our DFT code, 3 runs (105 to 249 atoms): 64 to 688 s each on 16 vCPUs (AMD EPYC)."]}